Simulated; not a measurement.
{"formula": "Ba5SiAt4", "space_group": "I4/m", "property": "plasma frequency and Fermi velocity", "method": {"name": "r²SCAN+rVV10", "program": "The DFT code and BoltzTraP2 26.3.1", "known_error": "In our tests on 28 metals, its plasma frequencies missed the measured ones by 13% in the median and were mostly too high, most of all in the magnets Fe and FeSn, at 1.7 and 2.6 times the measured."}, "notes": ["BoltzTraP2 interpolated the bands from 181 irreducible k-points. The sums over the Fermi surface are at 300 K, without spin–orbit coupling. The plasma frequency is Drude's, unscreened. All electrons are taken to have one mean free path λ, which isn't calculated. Correlations that make electrons heavier are left out.", "The remaining notes are on the crystal's structure and ground state.", "Nearly all the compounds of At from which the hull is built are copies of like elements' compounds, so a missing competing phase is likelier than usual.", "Spin–orbit coupling, left out unless a result names it, is strong in At. In our r²SCAN tests it raised four astatides' formation energies by 0.2 eV per At atom, lowered KAtF₄'s by as much, and narrowed the astatides' gaps by up to 0.9 eV."], "values": {"plasma_frequency_eV": 2.61, "rms_fermi_velocity_1e5_m_per_s": 4.68, "resistivity_times_mean_free_path_1e-16_ohm_m2": 35.2, "lowest_plasma_frequency_eV": 2.4, "highest_plasma_frequency_eV": 2.97, "resistivity_times_mean_free_path_along_best_axis_1e-16_ohm_m2": 28.0, "resistivity_times_mean_free_path_along_worst_axis_1e-16_ohm_m2": 40.4}, "structure": {"cell": {"a": 11.245, "c": 7.04}, "sites": [["Ba", "2a", 0, 0, 0], ["Ba", "8h", 0.2338, 0.4017, 0], ["Si", "2b", 0, 0, 0.5], ["At", "8h", 0.0877, 0.6885, 0]], "relaxed_in": "r²SCAN+rVV10", "starting_structure": "a guess, made by putting other elements into another crystal's structure, with its cell estimated from like compounds, by learned potentials and a fit to DFT's volumes"}, "ground_state": {"method": "r²SCAN+rVV10", "program": "dft", "energy_above_hull_meV_per_atom": 0, "magnetic_order": "none"}, "notes_on_the_results": {"notes": ["The plasma frequency is 2.40 eV in the ab plane and 2.97 along c, with a root mean square of 2.61. On their own k-mesh, these sums have 0.53 states per eV and atom at the Fermi level.", "The resistivity times λ is 40.4 × 10⁻¹⁶ Ω m² in the ab plane and 28.0 along c, with a harmonic mean of 35.2."]}, "run_times": {"this_property": ["r²SCAN+rVV10 single point with band energies, 5 runs (10 atoms, 96 k-points): from 22 s (bands at 31 k-points) to 85 s (bands at 320 k-points) on 16 vCPUs, summing to 4.0 min.", "BoltzTraP2, band interpolation and Boltzmann transport, 3 runs (10 atoms, 5 bands): from 2 s (31 irreducible k-points) to 3 s (181 irreducible k-points) on 4 vCPUs (AMD EPYC), summing to 8 s.", "Together these used 65 vCPU-minutes."]}}